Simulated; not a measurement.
{"material": "amorphous Si₅₆Y₄₄ oxynitride with 27% N", "family": "silicate, aluminate and oxynitride glasses", "design": {"Al": 0, "Mg": 0, "Sr": 0, "La": 0, "Y": 44, "Sc": 0, "Ta": 0, "Ti": 0, "nitrogen": 27}, "nominal_atomic_percent": {"Si": 21.8, "Y": 17.13, "O": 44.58, "N": 16.49}, "method": "One small cell of this glass, which a learned potential quenched from the melt. r²SCAN in the DFT code relaxed the atoms without spin, in a cell whose volume the potential had set, and HSE06 was run on the result. A gap lies between a cell's highest filled and lowest empty levels at Γ, so tail and defect states count. The formation energy is from the elements' crystals and O₂ and N₂ molecules, with no correction. The quench is many orders of magnitude faster than any real melt's, and the glass has no hydrogen or pores, so a deposited film may be denser or lighter. This composition may crystallise, unmix or lose nitrogen when it is really melted.", "check_against_measurements": "None of these values has been checked against measurements.", "atoms_in_the_cell": {"N": 13, "O": 34, "Si": 17, "Y": 13}, "shows_crystalline_order": false, "formation_energy_ev_per_atom": -2.764, "r2scan_gap_ev": 3.14, "hse06_gap_ev": 4.045, "relaxation": {"converged": true, "steps": 6, "energy_change_ev": -0.09, "largest_force_left_ev_per_angstrom": 0.064}, "structure_from_the_learned_potential": {"cubic_cell_side_angstrom": 10.02, "positions_angstrom": {"N": [[9.581, 4.069, 9.754], [3.259, 7.387, 1.415], [1.64, 1.636, 7.572], [1.455, 5.037, 3.338], [9.906, 0.079, 2.478], [3.73, 7.454, 4.346], [1.025, 7.849, 3.344], [1.324, 0.091, 5.237], [0.722, 3.046, 5.24], [0.396, 5.629, 7.71], [0.942, 6.366, 0.423], [8.239, 1.598, 0.565], [4.408, 2.327, 8.072]], "O": [[7.102, 4.01, 1.114], [3.84, 9.737, 7.384], [5.276, 6.145, 9.896], [3.895, 4.693, 1.384], [2.801, 2.808, 3.171], [9.222, 1.398, 6.563], [6.289, 7.907, 7.049], [6.021, 0.862, 6.544], [5.886, 0.302, 9.213], [2.693, 7.439, 8.571], [6.387, 6.435, 4.795], [7.398, 3.806, 5.486], [5.859, 8.918, 3.983], [7.229, 3.27, 8.639], [2.566, 2.19, 0.079], [7.976, 6.076, 6.903], [4.87, 1.552, 4.214], [5.326, 3.949, 3.664], [8.792, 9.02, 4.567], [8.974, 6.188, 2.783], [2.762, 4.192, 8.678], [3.084, 9.58, 2.946], [9.797, 8.199, 7.044], [8.224, 9.483, 8.688], [7.974, 2.065, 3.155], [5.628, 6.614, 2.441], [9.894, 6.214, 5.212], [1.432, 9.04, 0.13], [7.255, 9.148, 1.008], [3.166, 4.16, 5.478], [5.27, 5.392, 6.979], [8.532, 6.712, 9.649], [0.419, 2.517, 1.924], [4.981, 2.042, 1.701]], "Si": [[2.757, 7.944, 3.023], [8.116, 3.313, 0.014], [5.358, 7.36, 3.892], [6.425, 6.395, 6.434], [2.135, 7.51, 0.092], [0.264, 9.369, 4.039], [5.025, 0.771, 7.843], [4.491, 6.205, 1.311], [1.955, 3.806, 4.39], [2.731, 2.535, 8.485], [4.455, 2.724, 3.093], [9.157, 1.577, 2.127], [7.469, 0.292, 9.824], [0.803, 1.576, 6.047], [9.553, 6.652, 6.718], [0.361, 6.239, 3.662], [9.83, 5.689, 9.337]], "Y": [[7.433, 4.495, 3.357], [2.82, 5.64, 7.152], [6.667, 7.655, 9.214], [8.959, 3.623, 6.938], [5.371, 3.251, 5.953], [7.946, 9.638, 6.434], [1.953, 0.835, 1.611], [9.403, 7.95, 1.408], [6.422, 0.56, 2.714], [5.188, 3.67, 9.858], [1.627, 4.196, 1.162], [1.59, 9.369, 7.805], [3.92, 9.755, 5.087]]}}, "structure_relaxed_by_dft": {"cubic_cell_side_angstrom": 10.02, "positions_angstrom": {"N": [[9.588, 4.05, 9.738], [3.264, 7.374, 1.423], [1.655, 1.636, 7.549], [1.466, 5.044, 3.331], [9.876, 0.069, 2.487], [3.731, 7.47, 4.343], [1.039, 7.861, 3.326], [1.344, 0.096, 5.23], [0.706, 3.055, 5.232], [0.398, 5.617, 7.712], [0.945, 6.349, 0.424], [8.214, 1.602, 0.59], [4.402, 2.324, 8.073]], "O": [[7.116, 4.011, 1.107], [3.848, 9.737, 7.384], [5.276, 6.148, 9.913], [3.898, 4.674, 1.384], [2.784, 2.806, 3.184], [9.248, 1.383, 6.561], [6.313, 7.895, 7.059], [6.025, 0.877, 6.541], [5.901, 0.308, 9.201], [2.691, 7.442, 8.582], [6.387, 6.455, 4.801], [7.392, 3.813, 5.457], [5.865, 8.926, 3.955], [7.231, 3.242, 8.641], [2.525, 2.173, 0.068], [8.001, 6.062, 6.874], [4.837, 1.569, 4.191], [5.308, 3.957, 3.671], [8.818, 8.992, 4.603], [8.987, 6.2, 2.807], [2.773, 4.186, 8.687], [3.081, 9.587, 2.916], [9.805, 8.211, 7.046], [8.247, 9.49, 8.693], [7.947, 2.044, 3.177], [5.621, 6.6, 2.448], [9.976, 6.213, 5.231], [1.425, 9.019, 0.182], [7.241, 9.151, 1.0], [3.156, 4.164, 5.494], [5.322, 5.371, 6.993], [8.533, 6.696, 9.654], [0.373, 2.532, 1.952], [4.967, 2.078, 1.69]], "Si": [[2.765, 7.956, 3.014], [8.122, 3.305, 0.006], [5.36, 7.368, 3.891], [6.447, 6.392, 6.436], [2.136, 7.495, 0.1], [0.268, 9.359, 4.047], [5.028, 0.776, 7.835], [4.486, 6.183, 1.316], [1.951, 3.816, 4.395], [2.728, 2.526, 8.483], [4.43, 2.752, 3.074], [9.127, 1.569, 2.148], [7.481, 0.295, 9.82], [0.817, 1.579, 6.029], [9.57, 6.659, 6.724], [0.381, 6.252, 3.666], [9.836, 5.671, 9.34]], "Y": [[7.415, 4.49, 3.337], [2.783, 5.624, 7.168], [6.683, 7.645, 9.224], [8.972, 3.626, 6.912], [5.369, 3.258, 5.938], [7.962, 9.653, 6.444], [1.906, 0.845, 1.628], [9.415, 7.949, 1.41], [6.372, 0.584, 2.671], [5.206, 3.679, 9.833], [1.612, 4.185, 1.163], [1.577, 9.392, 7.815], [3.886, 9.782, 5.081]]}}, "run_times": ["a learned potential's quench at 7 K/ps in LAMMPS, 4 melts to a run, 4 runs (398 to 401 atoms): 3,774 to 4,064 s each on 4 vCPUs (AMD EPYC).", "a learned potential's quench of 6 small cells in LAMMPS (77 atoms): 192 s on 4 vCPUs (AMD EPYC).", "r²SCAN relaxation, 6 runs (77 to 82 atoms): 32 to 206 s each on 16 vCPUs (Intel Xeon).", "r²SCAN single point, 6 runs (77 to 82 atoms): 10 to 16 s each on 16 vCPUs (Intel Xeon).", "HSE06 single point, 6 runs (77 to 82 atoms): 18 to 51 s each on 16 vCPUs (Intel Xeon)."]}